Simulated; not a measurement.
{"material": "P6₃/mmc RhTe(10-10) on Pnma Sr₃GeO(100)", "family": "metals on semiconductors and insulators", "design": {"substrate": "Sr3GeO", "film": "RhTe", "fit": 1}, "method": "One abrupt interface between two stoichiometric slabs in vacuum, at 0 K, with the film strained to the substrate. Indices are on the axes of each space group's standard setting. Each crystal was relaxed beforehand in r²SCAN+rVV10 in VASP. The learned potential PET-MAD ranked its faces and endings, and with D3 chose the arrangement, and but for magnetic metals and some other magnets set the film's thinning and inner displacements and each slab's far face, which DFT holds as they are. r²SCAN+rVV10 in our DFT code (PAW, 480 eV, dipole correction) relaxed up to 6 Å on each side of the interface, and the same atoms of each slab alone, for up to three pairs of endings. The values are those of the pair with the highest work of separation less the cost of its two cuts, which is the potential's less what the bare slabs gain in DFT. Band edges are those of the unstrained bulk crystals in HSE06, plus any spin–orbit shift from r²SCAN in VASP, lined up by the atoms' potentials in each slab's middle, and followed to the interface along any field there.", "check_against_measurements": {"summary": "The barriers were compared with published measurements on 249 pairs, whatever face was measured and with a pair's two barriers related by its measured gap, and were 0.45 eV off for electrons and 0.53 for holes (root mean square), with the largest misses on wide gaps. Their differences between two substrates under one metal beat predicting none, though for electrons only narrowly without the gaps of over 5 eV, but those between two metals on one substrate didn't: they were 0.44 eV off against 0.38, though 70% of those measured at 0.2 eV or more had the right sign. The works were compared with those of 62 pairs, mostly from liquid drops on ceramics or glass and then raised by 28% (the median by which the solid metals' calculated surface energies exceed their liquids' measured surface tensions), and were 0.76 J/m² too high on average, most of all on nitrides, SiC and diamond, and their differences were worse than predicting none (1.04 against 0.54 J/m²). The dipole is unchecked. Where two metals' barriers were calculated to differ by 0.65 eV or more, the measured difference was typically a third of that, so a ranking of metals is the calculation's, and may not hold in real contacts. The 25 electron barriers that were calculated at 0.6 eV or less, with 1.5 eV or more for holes, were 0.5 eV too low on average. About a fifth of the library was added after this comparison: most of its magnets, ordered alloys and semimetals, every crystal of over 24 atoms, and those with Pr, Nd or a noble gas. Eleven electron barriers with those metals, seven of them Cr's, were then 0.77 eV off, or 0.43 without Cr on BN, which was 2.2 eV too low. Three more were stopped unfinished.", "properties": {"electron barrier": {"bar": "missed, with an error in a change of substrate of 0.63 eV, against a bar of 0.40 and 1.31 for predicting no change", "least_change_taken_as_resolved": "0.65 eV"}, "hole barrier": {"bar": "missed, with an error in a change of substrate of 0.80 eV, against a bar of 0.40 and 1.71 for predicting no change", "least_change_taken_as_resolved": "0.8 eV"}}, "failed": {"a barrier's change between two metals on one substrate": "an error of 0.44 eV, against a bar of 0.40 and 0.38 for predicting no change", "work of separation": "an error in a change of 1.04 J/m², against a bar of 0.45 and 0.54 for predicting no change"}}, "known_limit": "Against measurements of liquid metals on crystals with a gap, this method's works of separation did worse than predicting no change. They are those of ideal, clean faces, and can be many times the measured ones, above all on diamond, SiC and nitrides.", "warnings": ["Nothing tests how far the two crystals would react in time, or whether this interface could be grown. Other faces, endings or oxygen contents can give very different values."], "caution": "Some of these results are doubtful; see the notes after them.", "substrate": {"formula": "Sr3GeO", "space_group": "Pnma", "lattice_lengths_A": [7.117, 10.069, 7.128], "face": "(100)", "cells_in_the_ending": 1, "outer_planes_before_relaxing": "Sr, Sr at 0.3 Å, Sr₂Ge₂O₂ at 2.0 Å (the cut goes through a plane of Sr₂, and leaves it partly filled, with Sr)", "on_the_relaxed_bare_face": "each element's outermost atom lies at a depth of 0.0 Å for Sr, 1.3 Å for O and 1.6 Å for Ge", "hse06_gap_eV": 0.66, "r2scan_rvv10_gap_without_spin_orbit_coupling_eV": 0.51, "spin_orbit_coupling_included": true, "bare_ionisation_energy_eV": 1.95, "bare_electron_affinity_eV": 1.29}, "film": {"formula": "RhTe", "space_group": "P6_3/mmc", "lattice_lengths_A": [4.006, 4.006, 5.693], "face": "(10-10)", "cells_in_the_ending": 1, "outer_planes_before_relaxing": "Te, Rh₂ at 1.2 Å, Te at 2.3 Å", "on_the_relaxed_bare_face": "each element's outermost atom lies at a depth of 0.0 Å for Te and 1.2 Å for Rh", "note": "The lattice lengths are the unstrained crystal's, and the bare levels the strained film's.", "bare_work_function_eV": 4.79}, "fit": "3 cells of RhTe(10-10) on 1 of Sr₃GeO(100), with [1-21-3] along [001], in 71.8 Å² and 118 atoms; the film is strained by +2.7% and +2.2% in the plane and −2.7% along its normal", "values": {"electron_barrier_eV": 0.85, "hole_barrier_eV": -0.19, "work_of_separation_J_per_m2": 1.33, "shortest_distance_across_A": 2.69, "interface_dipole_eV": 2.65}, "standard_errors": {"work_of_separation_J_per_m2": 0.05, "electron_barrier_eV": 0.2, "hole_barrier_eV": 0.2, "interface_dipole_eV": 0.2, "shortest_distance_across_A": 0.05}, "definitions": {"electron_barrier_eV": "The substrate's conduction edge less the Fermi level.", "hole_barrier_eV": "The Fermi level less the substrate's valence edge.", "work_of_separation_J_per_m2": "The energy to part the interface into two relaxed slabs, with the film still strained.", "shortest_distance_across_A": "The shortest distance between an atom of the substrate and one of the film.", "interface_dipole_eV": "How far joining raises the film's levels against the substrate's, from where a common vacuum level puts them.", "standard_errors": "Rough allowances for tied endings, a field in a slab, charge in r²SCAN's bands or a semimetal's gap on the k-mesh. They aren't statistical, and leave out the method's own error."}, "search": ["the learned potential PET-MAD, with D3's dispersion, relaxed 30 placings of 2 pairs of endings, and has a work of separation of 1.34 J/m² for this one", "Sr₃GeO ends, before relaxing and in one cell of its face, in Sr, Sr at 0.3 Å, Sr₂Ge₂O₂ at 2.0 Å (the cut goes through a plane of Sr₂, and leaves it partly filled, with Sr)", "RhTe ends, before relaxing and in one cell of its face, in Te, Rh₂ at 1.2 Å, Te at 2.3 Å"], "other_endings": ["in the same DFT with Sr₃GeO ending in Sr₂, Sr₂Ge₂O₂ at 1.6 Å, which ranks 0.04 J/m² behind: electron barrier 0.81 eV, hole barrier −0.15 eV, dipole +2.65 eV and work of separation 1.24 J/m², with a bare ionisation energy of 1.99 eV for Sr₃GeO and Te–Ge nearest across (its joined cell's furthest atom, of Sr, moved 2.96 Å; less sure, for charge in r²SCAN's own bands, a negative barrier and a rearranged joined cell)", "another pair of endings ties with the first, in this ranking or in the potential's alone, so its values could have come first"], "bonding": "shortest distance across 2.69 Å (Te–Ge, the film's atom first); contacts within 1.17 times their covalent radii and 0.7 Å of both atoms' shortest: Te–Ge 1.4 per nm² at 2.69 Å, Rh–Sr 9.8 per nm² at 3.08–3.54 Å, Te–Sr 11.1 per nm² at 3.18–3.75 Å", "structure": {"cell_A": [[7.128, 0.0, 0.0], [0.0, 10.069, 0.0], [0.0, 0.0, 51.2]], "symbols": "Sr Sr Ge Sr O O Sr Ge Sr Sr Sr Sr Ge Sr O O Sr Ge Sr Sr Sr Sr Ge Sr O O Sr Ge Sr Sr Sr Sr Ge Sr O O Sr Ge Sr Sr Sr Sr Ge Sr O O Sr Ge Sr Sr Sr Sr Ge Sr O O Sr Ge Sr Sr Sr Sr Ge Sr O O Sr Ge Sr Sr Te Rh Rh Te Te Rh Rh Te Te Rh Rh Te Te Rh Rh Te Te Rh Rh Te Te Rh Rh Te Te Rh Rh Te Te Rh Rh Te Te Rh Rh Te Te Rh Rh Te Te Rh Rh Te Te Rh Rh Te", "substrate_atoms": 70, "positions_from_the_learned_potential_A": [[6.18, 5.04, 6.7], [1.11, 0.03, 6.76], [0.1, 7.49, 8.23], [3.78, 2.51, 7.92], [3.23, 10.05, 8.01], [4.01, 5.01, 7.94], [3.36, 7.48, 7.9], [0.01, 2.48, 8.25], [5.47, 9.83, 9.52], [5.32, 5.29, 9.93], [1.97, 0.21, 10.1], [1.79, 4.81, 9.77], [3.59, 7.58, 11.51], [6.76, 2.49, 11.57], [7.1, 10.06, 11.63], [0.01, 5.02, 11.63], [0.38, 7.55, 11.64], [3.53, 2.58, 11.69], [5.17, 9.77, 13.21], [5.17, 5.33, 13.21], [1.61, 0.29, 13.56], [1.61, 4.74, 13.56], [7.1, 7.55, 15.05], [3.97, 2.52, 15.12], [3.56, 0.0, 15.16], [3.56, 5.03, 15.16], [3.16, 7.55, 15.21], [0.03, 2.52, 15.28], [5.52, 9.77, 16.77], [5.52, 5.33, 16.77], [1.95, 0.29, 17.11], [1.95, 4.74, 17.11], [3.59, 7.55, 18.61], [6.72, 2.52, 18.68], [0.0, 0.0, 18.72], [0.0, 5.03, 18.72], [0.41, 7.55, 18.77], [3.54, 2.52, 18.84], [5.17, 9.77, 20.33], [5.17, 5.33, 20.33], [1.61, 0.29, 20.67], [1.61, 4.74, 20.67], [7.1, 7.55, 22.16], [3.97, 2.52, 22.24], [3.56, 0.0, 22.28], [3.56, 5.03, 22.28], [3.16, 7.55, 22.33], [0.03, 2.52, 22.4], [5.52, 9.77, 23.89], [5.52, 5.33, 23.89], [1.95, 0.29, 24.23], [1.95, 4.74, 24.23], [3.58, 7.49, 25.61], [6.8, 2.51, 25.87], [0.01, 10.02, 25.79], [0.0, 5.1, 25.76], [0.39, 7.58, 25.8], [3.6, 2.52, 25.79], [5.14, 9.72, 27.37], [5.23, 5.36, 27.69], [1.7, 0.16, 28.16], [1.7, 4.98, 27.64], [0.04, 7.65, 29.04], [3.91, 2.6, 29.16], [3.86, 0.05, 29.32], [3.31, 5.09, 29.36], [3.37, 7.45, 30.21], [7.06, 2.63, 29.0], [5.84, 0.29, 30.83], [1.45, 4.36, 31.1], [2.82, 6.16, 44.5], [2.87, 8.64, 43.31], [5.15, 7.04, 43.31], [0.44, 7.84, 42.44], [4.01, 7.84, 41.12], [4.01, 0.29, 40.12], [6.38, 8.68, 40.12], [6.39, 6.17, 39.0], [2.82, 6.17, 37.81], [2.84, 8.66, 36.65], [5.21, 7.01, 36.7], [0.47, 7.84, 35.6], [4.04, 7.73, 34.33], [1.66, 7.04, 33.2], [3.83, 5.18, 33.47], [6.52, 6.79, 31.52], [5.19, 9.52, 44.5], [5.25, 1.93, 43.31], [0.39, 0.33, 43.31], [2.82, 1.13, 42.44], [6.38, 1.13, 41.12], [6.39, 3.65, 40.12], [1.63, 1.97, 40.12], [1.63, 9.52, 39.0], [5.2, 9.52, 37.81], [5.18, 1.98, 36.71], [0.46, 0.28, 36.75], [2.81, 1.14, 35.72], [6.4, 1.03, 34.48], [3.96, 0.22, 33.52], [6.41, 8.7, 33.37], [1.68, 9.58, 32.28], [0.44, 2.8, 44.5], [0.49, 5.28, 43.31], [2.77, 3.68, 43.31], [5.2, 4.48, 42.44], [1.63, 4.49, 41.12], [1.63, 7.01, 40.12], [4.01, 5.33, 40.12], [4.01, 2.81, 39.0], [0.44, 2.81, 37.81], [0.41, 5.36, 36.72], [2.8, 3.67, 36.67], [5.16, 4.49, 35.62], [1.43, 4.56, 34.4], [6.28, 3.45, 33.5], [1.61, 1.96, 33.52], [3.99, 2.71, 32.41]], "relaxed_positions_A": [[6.18, 5.04, 6.7], [1.11, 0.03, 6.76], [0.1, 7.49, 8.23], [3.78, 2.51, 7.92], [3.23, 10.05, 8.01], [4.01, 5.01, 7.94], [3.36, 7.48, 7.9], [0.01, 2.48, 8.25], [5.47, 9.83, 9.52], [5.32, 5.29, 9.93], [1.97, 0.21, 10.1], [1.79, 4.81, 9.77], [3.59, 7.58, 11.51], [6.76, 2.49, 11.57], [7.1, 10.06, 11.63], [0.01, 5.02, 11.63], [0.38, 7.55, 11.64], [3.53, 2.58, 11.69], [5.17, 9.77, 13.21], [5.17, 5.33, 13.21], [1.61, 0.29, 13.56], [1.61, 4.74, 13.56], [7.1, 7.55, 15.05], [3.97, 2.52, 15.12], [3.56, 0.0, 15.16], [3.56, 5.03, 15.16], [3.16, 7.55, 15.21], [0.03, 2.52, 15.28], [5.52, 9.77, 16.77], [5.52, 5.33, 16.77], [1.95, 0.29, 17.11], [1.95, 4.74, 17.11], [3.59, 7.55, 18.61], [6.72, 2.52, 18.68], [0.0, 0.0, 18.72], [0.0, 5.03, 18.72], [0.41, 7.55, 18.77], [3.54, 2.52, 18.84], [5.17, 9.77, 20.33], [5.17, 5.33, 20.33], [1.61, 0.29, 20.67], [1.61, 4.74, 20.67], [7.1, 7.55, 22.16], [3.97, 2.52, 22.24], [3.56, 0.0, 22.28], [3.56, 5.03, 22.28], [3.16, 7.55, 22.33], [0.03, 2.52, 22.4], [5.52, 9.77, 23.89], [5.52, 5.33, 23.89], [1.95, 0.29, 24.23], [1.95, 4.74, 24.23], [3.59, 7.5, 25.65], [6.83, 2.52, 25.84], [0.04, 10.03, 25.78], [0.01, 5.09, 25.76], [0.36, 7.57, 25.75], [3.59, 2.52, 25.85], [5.19, 9.75, 27.39], [5.25, 5.33, 27.71], [1.77, 0.09, 28.04], [1.74, 5.03, 27.61], [0.05, 7.63, 29.03], [3.85, 2.58, 29.17], [3.88, 0.03, 29.32], [3.31, 5.08, 29.36], [3.4, 7.44, 30.23], [7.09, 2.6, 28.97], [5.88, 0.29, 30.84], [1.43, 4.39, 31.08], [2.82, 6.15, 44.49], [2.87, 8.63, 43.31], [5.14, 7.02, 43.31], [0.44, 7.83, 42.44], [4.01, 7.83, 41.12], [4.01, 0.28, 40.11], [6.38, 8.67, 40.11], [6.38, 6.15, 38.99], [2.82, 6.15, 37.8], [2.86, 8.66, 36.66], [5.17, 6.97, 36.73], [0.48, 7.83, 35.62], [4.08, 7.71, 34.32], [1.69, 7.1, 33.3], [3.78, 5.16, 33.53], [6.55, 6.82, 31.51], [5.19, 9.5, 44.49], [5.25, 1.91, 43.31], [0.39, 0.31, 43.31], [2.82, 1.11, 42.44], [6.38, 1.12, 41.12], [6.38, 3.64, 40.11], [1.63, 1.96, 40.11], [1.63, 9.51, 38.99], [5.2, 9.51, 37.8], [5.2, 1.96, 36.7], [0.43, 0.24, 36.77], [2.81, 1.13, 35.73], [6.41, 1.03, 34.47], [3.99, 0.23, 33.59], [6.42, 8.7, 33.38], [1.73, 9.59, 32.31], [0.44, 2.79, 44.49], [0.49, 5.27, 43.31], [2.77, 3.67, 43.31], [5.19, 4.47, 42.44], [1.63, 4.47, 41.12], [1.63, 6.99, 40.11], [4.01, 5.31, 40.11], [4.01, 2.8, 38.99], [0.44, 2.8, 37.8], [0.46, 5.37, 36.77], [2.74, 3.61, 36.69], [5.15, 4.48, 35.64], [1.4, 4.57, 34.41], [6.27, 3.44, 33.53], [1.62, 1.94, 33.58], [3.99, 2.74, 32.43]], "largest_force_eV_per_A": 0.021}, "notes_on_the_results": {"warnings": ["Sr₃GeO's bare levels, and so the dipole, are those of its partly filled plane, and may be far from a real surface's. So may the line-up, where the crystals hardly bond.", "The Fermi level has reached r²SCAN's own valence band, whose carriers hold it back, so the barriers are less sure. The edges are read just behind the relaxed atoms.", "A negative barrier's size isn't reliable, since the edges were corrected after the charge had settled, and the k-mesh misses the band's extremum. It means that there is little or no barrier, and that the other is about the gap.", "The crystals have begun to react or mix, and the values include that. These atoms have lost at least half of their shortest bonds to their own crystal, and are bonded to the other: 1 Te of RhTe (from Rh to Ge)."]}, "run_times": ["structure search with the learned potential PET-MAD and D3 (118 atoms): 278 s on 16 vCPUs (AMD EPYC).", "r²SCAN+rVV10 potentials and edges of a bulk crystal in our DFT code (20 atoms): 9 s on 16 vCPUs (AMD EPYC).", "HSE06 band edges of a bulk crystal in our DFT code (20 atoms): 9 s on 60 vCPUs (AMD EPYC).", "r²SCAN+rVV10 relaxation of a slab in our DFT code, 5 runs (48 to 118 atoms): 101 to 2,172 s each on 16 vCPUs (Intel Xeon).", "r²SCAN+rVV10 single point of a slab in our DFT code, 2 runs (118 atoms): 369 to 556 s each on 60 vCPUs (AMD EPYC, Intel Xeon).", "r²SCAN+rVV10 single point of a slab in our DFT code, 3 runs (48 to 70 atoms): 242 to 323 s each on 16 vCPUs (Intel Xeon)."]}